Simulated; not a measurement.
{"series": "Adsorption of Hf(NMe2)4 on bixbyite In₂O₃(111)", "what_changes": "how the surface is ended", "about": "These values are gathered from the members' own records, and the series may have further members that aren't given here. A pair of members is compared in the methods that have both. The methods disagree on it if two put it in opposite orders, each by more than any stated margin, and it's otherwise too close to tell if one is within that margin. Signs are counted likewise. A percentage is null where the mean size is within the margin. Agreement between methods doesn't show that they're right.", "quantities": [{"quantity": "adsorption energy, in eV", "methods_and_checks": ["Plane-wave PAW DFT, with one adsorbate in a periodic slab's cell. A learned potential proposed the poses, r²SCAN+rVV10 relaxed the best, and the other functionals took its lowest structure, which they relaxed again on metals and left as it was elsewhere, so another form may be lower in them. Each value is for the lowest structure found in which the adsorbate stays whole, counted from the clean slab and the free adsorbate, and is negative for binding. A member that reacted in every start, or in effect in its lowest structure, is missing. Reactions weren't searched for and no barrier was calculated, so a member with no remark on a lower product may be only metastable too. Members can also differ in their cell, as each one's coverage shows, and unlike surfaces in their slab's thickness and in how fully they're ended."], "members": [{"member": "bare bixbyite In₂O₃(111)", "note": "0.6 per nm²; Hf bonded to the surface's O at 2.19 Å; its class is unchecked against measurements", "r²SCAN+rVV10": -3.36, "rev-vdW-DF2": -2.63, "RPBE-D3": -2.48, "HSE06-D3": -3.39, "ωB97M-V": -3.5}, {"member": "fluorinated bixbyite In₂O₃(111), with 3.4 bridging F per nm²", "note": "0.6 per nm²; Hf bonded to the surface's O at 2.19 Å, with 1 In–O and 1 In–F bonds of the slab opened; its class is unchecked against measurements", "r²SCAN+rVV10": -3.16, "rev-vdW-DF2": -2.32, "RPBE-D3": -1.99, "HSE06-D3": -3.08, "ωB97M-V": -3.35}, {"member": "fluorinated bixbyite In₂O₃(111), with 10.1 F per nm²", "note": "0.6 per nm²; Hf bonded to the surface's F at 2.14 Å, with 1 In–F bond of the slab opened; its class is unchecked against measurements; its own record has a doubt", "r²SCAN+rVV10": -3.27, "rev-vdW-DF2": -2.77, "RPBE-D3": -2.56, "HSE06-D3": -3.2}, {"member": "hydroxylated bixbyite In₂O₃(111), with 3.4 bridging OH per nm²", "note": "0.6 per nm²; Hf bonded to the surface's O at 2.21 Å, with 2 In–O bonds of the slab opened; the search also met a lower product of a reaction, at -2.71 eV in r²SCAN+rVV10; its class is unchecked against measurements", "r²SCAN+rVV10": -2.36, "rev-vdW-DF2": -1.6, "RPBE-D3": -1.48, "HSE06-D3": -2.31, "ωB97M-V": -2.58}], "agreement": {"margin": 0.05, "all methods": {"on_each_member's_sign": {"agree": 4, "disagree": 0}, "on_each_pair's_order": {"agree": 5, "disagree": 1}}, "rev-vdW-DF2 against r²SCAN+rVV10": {"on_each_member's_sign": {"agree": 4, "disagree": 0}, "on_each_pair's_order": {"agree": 5, "disagree": 1}, "mean_difference": 0.708, "mean_absolute_difference_as_percent_of_the_mean_size": 23.3, "mean_absolute_difference_in_changes_between_members_as_percent_of_their_mean_size": 33.8}, "RPBE-D3 against r²SCAN+rVV10": {"on_each_member's_sign": {"agree": 4, "disagree": 0}, "on_each_pair's_order": {"agree": 5, "disagree": 1}, "mean_difference": 0.91, "mean_absolute_difference_as_percent_of_the_mean_size": 30.0, "mean_absolute_difference_in_changes_between_members_as_percent_of_their_mean_size": 44.4}, "HSE06-D3 against r²SCAN+rVV10": {"on_each_member's_sign": {"agree": 4, "disagree": 0}, "on_each_pair's_order": {"agree": 6, "disagree": 0}, "mean_difference": 0.0425, "mean_absolute_difference_as_percent_of_the_mean_size": 1.9, "mean_absolute_difference_in_changes_between_members_as_percent_of_their_mean_size": 11.3}, "ωB97M-V against r²SCAN+rVV10": {"on_each_member's_sign": {"agree": 3, "disagree": 0}, "on_each_pair's_order": {"agree": 3, "disagree": 0}, "mean_difference": -0.183, "mean_absolute_difference_as_percent_of_the_mean_size": 6.2, "mean_absolute_difference_in_changes_between_members_as_percent_of_their_mean_size": 8.0}}}]}